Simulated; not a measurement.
{"property": "how strain changes a point defect's energies", "host": "germanium", "formula": "Ge", "defect": "B on a site of Ge paired with Sb on a site of Ge", "symbol": "B_Ge–Sb_Ge", "method": "Plane-wave PAW DFT, in a supercell of 256 sites with one k-point away from Γ, Gaussian smearing of 0.01 eV and no symmetry, at 0 K and without vibrations, dispersion or spin–orbit coupling. Each charge starts from its own lowest site, structure and spin, which a search of many sites, rebonded shapes and random moves had found in r²SCAN and HSE06, without strain and with an older build. HSE06 relaxed the atoms to 0.005 eV/Å without strain, and to 0.01 at each strain of the series. DD-r²SCAN and r²SCAN each moved the atoms again, without strain. Each method has its own lattice and elastic constants, and its cutoff's middle is 390 eV in HSE06, 450 eV in DD-r²SCAN and 450 eV in r²SCAN. DD-r²SCAN is a dielectric-dependent global hybrid on r²SCAN, whose 5.8% of exact exchange is the inverse of r²SCAN's optical permittivity. Each relaxed cell was searched for lower electronic states. A strained one starts from the unstrained structure and magnetic order, so another form may come lower under strain. Dipoles come from the stress less the perfect supercell's, averaged over the defect's own symmetry.", "known_error": "Against measurements, and as a share of their mean size, HSE06 missed the volumes of 12 dopants in Si, Ge, GaAs and diamond by 20% on average, the pressure shifts of 16 levels in Si, Ge, GaAs and InP by 19%, and the traceless dipoles of 6 defects in Si and diamond by 26%, with every clear sign right. Most of those levels' shifts are largely the band's own. No other host was checked, and so no oxide or nitride.", "definitions": "Strain and stress are positive in tension. The conventional cell's a lies along x and its b in the plane of x and y, and tensors are listed as xx, yy, zz, yz, xz and xy. The elastic dipole is minus the formation energy's slope in the strain, with the atoms' chemical potentials fixed. The relaxation volume is that energy's slope in the pressure, where 1 Å³ is 6.24 meV/GPa. It's the crystal's change of volume at a fixed number of sites. An atom's listed neighbours are only its nearest, and may leave out bonds that are over about a tenth longer. Germanium's gap and conduction edge are taken at L, as in the real crystal, though a method can put Γ lower. Under biaxial strain the crystal is a film on the named plane with a free face, and under uniaxial stress a bar along the named direction with free sides, both by linear elasticity. Slopes are for the printed orientation under each equivalent plane or direction. The series takes at each sign the one that lowers the energy most, as if the defect could turn.", "notes": ["In this host relaxation volumes, and the slopes that follow from them, depend on the supercell's size. In r²SCAN a larger supercell changed 9 of 13 tested states' relaxation volumes in this host by 12 to 36%."], "host_crystal": {"space_group": "Fd-3m", "a_b_c_Å": {"HSE06": [5.686, 5.686, 5.686], "DD-r²SCAN": [5.667, 5.667, 5.667], "r²SCAN": [5.676, 5.676, 5.676]}, "volume_per_atom_Å3": {"HSE06": 22.98, "DD-r²SCAN": 22.75, "r²SCAN": 22.86}, "bulk_modulus_GPa": {"HSE06": 72, "DD-r²SCAN": 74, "r²SCAN": 72}, "elastic_constants_in_HSE06_GPa": {"C11": 128, "C12": 44, "C44": 68}, "band_gap_eV": {"HSE06": 0.74, "DD-r²SCAN": 0.67, "r²SCAN": 0.43}, "gap_under_pressure_meV_per_GPa": {"HSE06": 50.6, "DD-r²SCAN": 48.3, "r²SCAN": 46.5}}, "states": [{"charge": 0, "net_spin_μB": 0, "structure_in_HSE06": {"point_group_within_0.04_Å": "3m", "in_words": "One Sb has 1 B at 2.32 Å and 3 Ge at 2.65 Å, and lies 0.26 Å from a site of Ge, which in the perfect crystal has 4 neighbours at a mean 2.46 Å. One B has 3 Ge at 2.15 Å and 1 Sb at 2.32 Å, and lies on a site of Ge, which in the perfect crystal has 4 neighbours at a mean 2.46 Å.", "nearest_atoms_Å": ["Sb -0.67 -0.67 0.67", "B 0.67 0.67 -0.67", "Ge 1.87 -0.64 -1.87", "Ge -0.64 1.87 -1.87", "Ge 1.87 1.87 0.64", "Ge -2.29 -2.29 -0.68", "Ge 0.68 -2.29 2.29", "Ge -2.29 0.68 2.29"]}, "Bader_charges_and_volumes_in_HSE06": "Sb +0.06 e and 29.8 Å³; B -0.37 e and 13.4 Å³", "elastic_dipole_eV": {"HSE06": [-5.3, -5.3, -5.3, -0.4, -0.4, 0.4], "DD-r²SCAN": [-4.9, -4.9, -4.9, -0.4, -0.4, 0.4], "r²SCAN": [-4.8, -4.8, -4.8, -0.4, -0.4, 0.4]}, "relaxation_volume_Å3": {"HSE06": -11.8, "DD-r²SCAN": -10.6, "r²SCAN": -10.6}, "slopes_of_the_formation_energy": {"meV_per_%_of_biaxial_strain": {"(0 0 1), (0 1 0), (1 0 0)": {"HSE06": 69, "DD-r²SCAN": 63, "r²SCAN": 62}}, "meV_per_%_of_strain_under_uniaxial_stress": {"[1 1 0], [1 0 -1], [0 1 -1]": {"HSE06": 30, "DD-r²SCAN": 27, "r²SCAN": 26}, "[1 -1 0], [0 1 1], [1 0 1]": {"HSE06": 38, "DD-r²SCAN": 35, "r²SCAN": 34}}}}], "agreement_of_the_methods": "Each of the defect's volumes and slopes has 3 methods. Of the 4 that aren't close to zero, they agree on every sign, and their range is a median 10% of the largest size.", "series_in_HSE06": {"hydrostatic_pressure": {"volume_change_%": [-1.5, 0.0, 1.5], "pressure_GPa": [1.13, 0.0, -1.04], "band_gap_eV": [0.796, 0.74, 0.686], "charge_0": {"change_in_formation_energy_meV": [-81, 0, 78], "mean_distance_from_Sb_to_its_1_nearest_B_Å": [2.311, 2.324, 2.337], "mean_distance_from_B_to_its_3_nearest_Ge_Å": [2.135, 2.147, 2.158]}}, "biaxial_strain_on_(0 0 1)_unless_another_is_named": {"strain_%": [-2.0, -1.0, 0.0, 1.0, 2.0], "stress_GPa": [-3.05, -1.47, 0.0, 1.36, 2.62], "volume_change_per_unit_strain": 1.3, "band_gap_eV": [0.715, 0.735, 0.74, 0.598, 0.45], "charge_0": {"change_in_formation_energy_meV": [-143, -70, 0, 68, 133], "mean_distance_from_Sb_to_its_1_nearest_B_Å": [2.301, 2.313, 2.324, 2.335, 2.347], "mean_distance_from_B_to_its_3_nearest_Ge_Å": [2.127, 2.137, 2.147, 2.156, 2.166]}}, "uniaxial_stress_along_[1 1 0]_unless_another_is_named": {"strain_%": [-1.0, 0.0, 1.0], "stress_GPa": [-1.42, 0.0, 1.35], "volume_change_per_unit_strain": 0.64, "band_gap_eV": [0.639, 0.74, 0.616], "charge_0": {"direction": ["[1 -1 0]", null, "[1 1 0]"], "change_in_formation_energy_meV": [-38, 0, 29], "mean_distance_from_Sb_to_its_1_nearest_B_Å": [2.324, 2.324, 2.335], "mean_distance_from_B_to_its_3_nearest_Ge_Å": [2.14, 2.147, 2.15]}}}, "run_times": ["HSE06 relaxation and search for lower states of the perfect supercell, in the DFT code (256 atoms): 84 s on one H200.", "HSE06 relaxation and search for lower states, in the DFT code (256 atoms): 87 s on one H100.", "HSE06 relaxations and searches for lower states under strain of the perfect supercell, in the DFT code, 4 runs (256 atoms): 146 to 266 s each on one H200.", "HSE06 relaxations and searches for lower states under strain, in the DFT code (256 atoms): 653 s on one H100.", "DD-r²SCAN relaxation and search for lower states of the perfect supercell, in the DFT code (256 atoms): 108 s on one H200.", "DD-r²SCAN relaxation and search for lower states, in the DFT code (256 atoms): 112 s on one H100.", "r²SCAN relaxation and search for lower states of the perfect supercell, in the DFT code (256 atoms): 252 s on 32 vCPUs (AMD EPYC).", "r²SCAN relaxation and search for lower states, in the DFT code (256 atoms): 483 s on 32 vCPUs (AMD EPYC 9755)."]}